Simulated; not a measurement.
{"formula": "V5Mo2", "space_group": "C2/m", "property": "plasma frequency and Fermi velocity", "method": {"name": "r²SCAN", "program": "The DFT code and BoltzTraP2 26.3.1", "known_error": "In our tests on 28 metals, its plasma frequencies missed the measured ones by 13% in the median and were mostly too high, most of all in the magnets Fe and FeSn, at 1.7 and 2.6 times the measured."}, "notes": ["BoltzTraP2 interpolated the bands from 14037 irreducible k-points. The sums over the Fermi surface are at 300 K, without spin–orbit coupling. The plasma frequency is Drude's, unscreened. All electrons are taken to have one mean free path λ, which isn't calculated. Correlations that make electrons heavier are left out."], "values": {"plasma_frequency_eV": 5.01, "rms_fermi_velocity_1e5_m_per_s": 3.44, "resistivity_times_mean_free_path_1e-16_ohm_m2": 7.55, "lowest_plasma_frequency_eV": 4.9, "highest_plasma_frequency_eV": 5.11, "resistivity_times_mean_free_path_along_best_axis_1e-16_ohm_m2": 7.25, "resistivity_times_mean_free_path_along_worst_axis_1e-16_ohm_m2": 8.1}, "structure": {"cell": {"a": 9.118, "b": 4.199, "c": 5.126, "beta": 97.94}, "sites": [["V", "2a", 0, 0, 0], ["V", "4i", 0.1474, 0, 0.5698], ["V", "4i", 0.289, 0, 0.1352], ["Mo", "4i", 0.4273, 0, 0.7111]], "relaxed_in": "r²SCAN", "starting_structure": "a guess, made by putting other elements into another crystal's structure, and relaxing or resizing it with learned potentials"}, "ground_state": {"method": "r²SCAN", "program": "dft", "energy_above_hull_meV_per_atom": 4, "magnetic_order": "none"}, "notes_on_the_results": {"notes": ["The plasma frequency is 5.11 eV at 28° from [101], 5.01 along b and 4.90 at 4° from [10−1], with a root mean square of 5.01. On their own k-mesh, these sums have 1.13 states per eV and atom at the Fermi level.", "The resistivity times λ is 7.25 × 10⁻¹⁶ Ω m² at 20° from the normal to the ab plane, 7.36 along b and 8.10 at 20° from a, with a harmonic mean of 7.55."]}, "run_times": {"this_property": ["r²SCAN single point with band energies, 18 runs (7 atoms, 480 k-points): from 9 s (bands at 238 k-points) to 28 s (bands at 1,558 k-points) on 16 vCPUs (AMD EPYC), summing to 5.2 min.", "BoltzTraP2, band interpolation and Boltzmann transport, 3 runs (7 atoms, 7 bands): from 4 s (238 irreducible k-points) to 11 s (1,700 irreducible k-points) on 4 vCPUs (AMD EPYC), summing to 20 s.", "BoltzTraP2, band interpolation and Boltzmann transport, 2 runs (7 atoms, 7 bands): 71 s (4,672 irreducible k-points) and 16 min (14,037 irreducible k-points) on 32 vCPUs.", "Together these used 10 vCPU-hours."]}}